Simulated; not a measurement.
{"formula": "Sc11Ag4Al9", "space_group": "Cmmm", "property": "plasma frequency and Fermi velocity", "method": {"name": "r²SCAN", "program": "The DFT code and BoltzTraP2 26.3.1", "known_error": "In our tests on 28 metals, its plasma frequencies missed the measured ones by 13% in the median and were mostly too high, most of all in the magnets Fe and FeSn, at 1.7 and 2.6 times the measured."}, "notes": ["BoltzTraP2 interpolated the bands from 1419 irreducible k-points. The sums over the Fermi surface are at 300 K, without spin–orbit coupling. The plasma frequency is Drude's, unscreened. All electrons are taken to have one mean free path λ, which isn't calculated. Correlations that make electrons heavier are left out."], "values": {"plasma_frequency_eV": 2.42, "rms_fermi_velocity_1e5_m_per_s": 2.75, "resistivity_times_mean_free_path_1e-16_ohm_m2": 25.7, "lowest_plasma_frequency_eV": 1.77, "highest_plasma_frequency_eV": 3.32, "resistivity_times_mean_free_path_along_best_axis_1e-16_ohm_m2": 14.9, "resistivity_times_mean_free_path_along_worst_axis_1e-16_ohm_m2": 44.0}, "structure": {"cell": {"a": 13.602, "b": 20.497, "c": 3.345}, "sites": [["Sc", "2a", 0, 0, 0], ["Sc", "4g", 0.2872, 0, 0], ["Sc", "4i", 0, 0.1607, 0], ["Sc", "4i", 0, 0.3615, 0], ["Sc", "8p", 0.2322, 0.177, 0], ["Ag", "8q", 0.153, 0.3999, 0.5], ["Al", "2c", 0.5, 0, 0.5], ["Al", "8q", 0.1042, 0.2627, 0.5], ["Al", "8q", 0.1388, 0.0731, 0.5]], "relaxed_in": "r²SCAN", "starting_structure": "a guess, made by putting other elements into a known structure and scaling its cell"}, "ground_state": {"method": "r²SCAN", "program": "dft", "energy_above_hull_meV_per_atom": 32, "magnetic_order": "none"}, "notes_on_the_results": {"notes": ["The plasma frequency is 3.32 eV along c, 1.84 along b and 1.77 along a, with a root mean square of 2.42. On their own k-mesh, these sums have 0.58 states per eV and atom at the Fermi level.", "The resistivity times λ is 14.9 × 10⁻¹⁶ Ω m² along c, 37.4 along b and 44.0 along a, with a harmonic mean of 25.7."]}, "run_times": {"this_property": ["r²SCAN single point with band energies, 10 runs (24 atoms, 108 k-points): from 23 s (bands at 212 k-points) to 2.7 min (bands at 709 k-points) on 16 vCPUs, summing to 11 min.", "BoltzTraP2, band interpolation and Boltzmann transport, 5 runs (24 atoms, 15 bands): from 3 s (96 irreducible k-points) to 18 s (1,419 irreducible k-points) on 4 vCPUs (AMD EPYC), summing to 37 s.", "Together these used 3.1 vCPU-hours."]}}